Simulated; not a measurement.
{"what": "One Ar atom of 35 eV hits a rearranged form of bare β-Si₃N₄(0001), along the normal, as an ion from a plasma would", "aimed_at": "a point 0.1 Å from the highest atom, which is N", "series": "Other records change one of the energy, the projectile, the angle, the aim and the surface.", "method": "Born–Oppenheimer dynamics on r²SCAN forces from plane-wave PAW DFT in VASP, at a cutoff of 400 eV, with the PAW files Si_GW, N_GW_new, H_GW and Ar_GW, the Γ point, Gaussian smearing of 0.08 eV and no dipole correction. Our script moved the atoms by velocity Verlet, with a varying time step. The slab was relaxed in r²SCAN, to forces of 0.02 eV/Å, and starts at rest, with no thermal or zero-point motion. The Ar arrives as a neutral atom with 35 eV far from the surface, and stands for an ion that has been neutralised on its way in. The atoms at the slab's back are on weak springs, with friction and a mass of at least 16 daltons, so that they take up the shock as a deep solid would. Atoms over 4.9 Å to the side of the first contact have a weaker friction, which takes up what would have spread sideways, unless the projectile has touched them or they're off their sites. Spin-polarised states are tried as atoms come loose. They're also tried every 70 steps while a bond is broken. Up to 32 more trials come every four steps while a recoil of B, C, N, O, S, Se, Mo or W that has been torn from its bonds has no moment, or has come back with a high spin (when a lower one is tried), and up to 20 of them every ten steps while a bond is broken and there's no spin. A torn recoil counts as loose. If a trial's state is lower, and the atom or group that gains the moment is loose, that gets the difference back as motion, having been pulled back by too high a state. Otherwise the difference is lost. Whatever comes clear of the slab is taken out of the cell, and its energy is corrected for the rest of its way by calculating it and the slab apart. The run ends 60 fs after the last atom had 1 eV or was on its way out, or at a limit of time or steps. It goes on for up to 510 fs after the hardest collision while a halogen, or a projectile heavier than He, is driven in and most of the energy is potential, since it may then rebound. If a bond has changed, an atom other than H is over 2 Å from its place, or the slab has gained or lost an atom, it's then relaxed with its back held, which is a sudden quench.", "surface": "The slab was cut from the bulk crystal, with five atomic planes. Its lowest layers are held at the bulk's places, and their cut bonds are capped with H. Its top was annealed with the learned potential PET-MAD-S 1.6, and r²SCAN+rVV10 then chose among several forms. This is the cleaved face, whose threefold Si and twofold N atoms have states in the gap. The crystal's own narrow channels run straight through the slab, to its held back. All that, and any count in its name, describes the surface as it was first made. A further search with nothing added, on learned potentials and then in DFT, found a rearranged form, which is the start here. Its energy against the first, in eV a cell, is -1.51 in r²SCAN+rVV10, -1.93 in RPBE and -1.71 in rev-vdW-DF2. Back bonds broken: 3 Si–N. New ones: 9 Si–N. Pairs of tetrahedra that share an edge, which may be unusually reactive: 9, against 0 at first. A real surface needn't have this form. The cell is Si₄₅N₆₀H₁₈, over 150 Å², and 7.5 Å thick. Here only 60 atoms count as its back, and the rest are free.", "known_errors": "This is one trajectory, and no yield or mean. The first collision changes smoothly with the aim and the energy, but what leaves and what damage stays can change wholly with a shift of a few tenths of an Å, as a real surface's vibrations would bring. The surface is undamaged, where one under a plasma is soon disordered. The electrons stay in their ground state, so an ion's neutralisation energy and any heating of the electrons are left out. Along the part of its path that lies no more than 1 Å outside the slab, Lindhard and Scharff's formula puts the projectile's loss to them at 0.8 eV (2% of its energy), which is only a rough guide for so slow an atom, and ignores the slab's gap, which should lessen it. The usual cells' sizes and frictions were tested with the learned potential NEP89 and a ZBL repulsion, on 780 impacts of Ar at 25 to 75 eV on 13 surfaces, against cells of about 800 to 1,500 atoms, which for the amorphous ones were wider but no deeper. The projectile's fate was the same in 97%, and the energy that it kept differed by a mean 0.4% of the impact's. Where either cell lost an atom off its top, both lost as many in about 70%. The counts of broken bonds differed by 28% of their mean. This sort of impact hasn't been checked against measurements.", "depths": "Depths count down from the host's top, which is the highest atom of its own elements in the slab at rest, outside any loose molecule, and are negative above that. Bonds are judged by distance.", "first_atoms_near_the_line_of_flight_in_r²SCAN": [{"atom": "N", "depth_Å": 0.0, "off_the_line_by_Å": 0.1, "bonded_to": "2 Si", "its_shortest_bond_Å": 1.63, "Bader_charge_e": -2.14}, {"atom": "Si", "depth_Å": 0.61, "off_the_line_by_Å": 1.47, "bonded_to": "4 N", "its_shortest_bond_Å": 1.68, "Bader_charge_e": 3.01}, {"atom": "Si", "depth_Å": 0.66, "off_the_line_by_Å": 1.54, "bonded_to": "3 N", "its_shortest_bond_Å": 1.63, "Bader_charge_e": 2.9}, {"atom": "N", "depth_Å": 2.19, "off_the_line_by_Å": 1.48, "bonded_to": "3 Si", "its_shortest_bond_Å": 1.69, "Bader_charge_e": -2.32}], "outcome_in_r²SCAN": "The Ar is reflected, and keeps 2.07 eV (5.9% of its energy). Nothing else leaves within 313 fs. The impact reaches the slab's back, so the slab wasn't relaxed.", "the_trajectory_in_r²SCAN": {"fs": 313, "steps": 157, "the_projectile's_greatest_depth_Å": 0.98, "its_closest_approaches_Å": {"N": 1.45, "Si": 2.02}, "falls_to_a_lower_electronic_state": ["0.20 eV at 142 fs"], "what_came_clear": [{"what": "Ar", "through": "the top", "clear_after_fs": 255, "kinetic_energy_far_away_eV": 2.07, "degrees_from_the_normal": 24, "turned_by_degrees": 156, "cost_of_the_rest_of_its_way_when_taken_out_eV": 0.01}], "greatest_kinetic_energy_of_one_of_the_slab's_atoms_eV": {"Si": {"in_the_trajectory": 2.54, "from_a_head-on_collision_of_two_free_atoms": 33.94}, "N": {"in_the_trajectory": 10.93, "from_a_head-on_collision_of_two_free_atoms": 26.91}}, "where_the_energy_is_at_the_end_eV": {"the_motion_of_all_that_left": 2.07, "the_motion_of_all_that_stayed": 3.66, "potential_energy": 9.66, "taken_up_by_friction": 19.6, "lost_in_changes_of_electronic_state": 0.2, "lost_by_the_total's_error": -0.2}, "some_steps": {"columns": ["fs", "the projectile's depth, Å", "its kinetic energy, eV", "its nearest atom, Å", "the slab's kinetic energy, eV", "the potential energy, eV"], "rows": [[1.0, -3.37, 35.0, "N 3.37", 0.0, 0.0], [6.0, -2.72, 34.77, "N 2.72", 0.0, 0.22], [11.0, -2.08, 32.87, "N 2.10", 0.06, 2.04], [16.1, -1.47, 24.81, "N 1.61", 1.51, 8.66], [17.2, -1.35, 22.46, "N 1.55", 2.33, 10.21], [23.2, -0.8, 13.38, "N 1.46", 8.26, 13.36], [32.8, -0.18, 5.71, "N 1.88", 14.36, 14.95], [47.2, 0.43, 2.8, "Si 2.12", 17.9, 14.23], [109.6, 0.61, 1.43, "N 2.97", 5.97, 20.89], [154.6, -0.32, 1.77, "Si 2.96", 8.49, 14.43], [216.0, -1.94, 2.04, "N 3.15", 5.44, 12.37], [254.7, -3.06, 2.09, "N 3.82", 4.67, 11.1], [296.4, null, null, null, 3.95, 9.98]]}}, "the_hardest_collision": {"about": "The step with the greatest force on the projectile, before anything had left. Its potential energy counts from the slab at rest and the projectile far away, and is a single point in each method on r²SCAN's structures.", "fs": 17.2, "depth_Å": -1.35, "nearest_atom": "N", "distance_Å": 1.55, "r²SCAN_force_eV_per_Å": 21.4, "the_projectile's_kinetic_energy_eV": 22.46, "potential_energy_eV": {"r²SCAN": 10.21, "r²SCAN+rVV10": 10.08, "PBEsol": 9.37, "RPBE": 10.26}, "the_methods'_spread": "0.89 eV, which is 3% of the impact's energy"}, "starting_structure": {"about": "36 atoms at and beneath the first contact, relaxed in r²SCAN. All places are in Cartesian Å, with x and y from the aim, and z from the host's top. The line of flight crosses x = y = 0 at z = -0.01.", "cell": [[-6.579, 11.395, 0.0], [-13.158, 0.0, 0.0], [0.0, 0.0, 21.5]], "r²SCAN_gap_on_these_k-points_eV": 3.24, "atoms": ["N -0.09 -0.03 0.00", "N 2.98 1.20 -0.46", "N -3.60 -2.60 -0.46", "N -1.18 2.58 -0.53", "N -1.18 -5.02 -0.53", "Si 1.47 0.09 -0.61", "Si -1.26 0.89 -0.66", "N 2.58 -1.25 -0.78", "N -4.00 2.55 -0.78", "Si 4.06 -0.11 -0.90", "Si -2.52 3.69 -0.90", "Si -2.52 -3.90 -0.90", "N 1.48 3.49 -1.71", "N 1.48 -4.11 -1.71", "N -5.10 -0.31 -1.71", "Si 2.40 -2.59 -1.86", "Si -4.18 1.21 -1.86", "N -2.51 0.62 -1.88", "N 4.07 -3.18 -1.88", "Si -0.24 3.17 -1.93", "Si -0.24 -4.43 -1.93", "Si 2.44 2.02 -1.94", "Si -4.14 -1.78 -1.94", "N -1.32 -3.10 -1.99", "N -1.32 4.50 -1.99", "N 1.25 0.79 -2.19", "N 1.81 -1.86 -3.36", "Si -1.49 -2.13 -3.39", "N -3.18 -1.81 -3.40", "N 3.40 1.99 -3.40", "N -0.74 2.26 -3.40", "N -0.70 -0.60 -3.42", "Si 0.99 -0.31 -3.44", "Si -1.70 0.80 -3.44", "N 1.47 0.51 -4.86", "N -2.73 0.90 -4.86"]}, "run_times": ["r²SCAN relaxation in VASP (123 atoms): 603 s on 32 vCPUs (Intel Xeon).", "single points of a free atom or molecule in VASP, in several spin states (r²SCAN) (1 atoms): 32 s on 16 vCPUs (AMD EPYC).", "a leg of a r²SCAN trajectory in VASP, 2 runs (124 atoms): 2,870 to 7,324 s each on 32 vCPUs (AMD EPYC, Intel Xeon).", "single points in VASP (r²SCAN, r²SCAN+rVV10, PBEsol, RPBE), 2 runs (123 to 124 atoms): 243 to 284 s each on 32 vCPUs (AMD EPYC, Intel Xeon).", "single points of a free atom or molecule in VASP, in several spin states (r²SCAN, r²SCAN+rVV10, PBEsol, RPBE) (1 atoms): 54 s on 16 vCPUs (AMD EPYC).", "r²SCAN single point in VASP, with Bader's charges by critic2 (123 atoms): 191 s on 32 vCPUs (Intel Xeon)."]}